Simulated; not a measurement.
{"material": "amorphous Si₄₂Mg₃₄Sc₂₄ oxide", "family": "silicate, aluminate and oxynitride glasses", "design": {"Al": 0, "Mg": 34, "Sr": 0, "La": 0, "Y": 0, "Sc": 24, "Ta": 0, "Ti": 0, "nitrogen": 0}, "nominal_atomic_percent": {"Si": 16.54, "Mg": 13.39, "Sc": 9.45, "O": 60.63}, "method": "One small cell of this glass, which a learned potential quenched from the melt. r²SCAN in the DFT code relaxed the atoms without spin, in a cell whose volume the potential had set, and HSE06 was run on the result. A gap lies between a cell's highest filled and lowest empty levels at Γ, so tail and defect states count. The formation energy is from the elements' crystals and O₂ and N₂ molecules, with no correction. The quench is many orders of magnitude faster than any real melt's, and the glass has no hydrogen or pores, so a deposited film may be denser or lighter. This composition may crystallise or unmix when it is really melted.", "check_against_measurements": "None of these values has been checked against measurements.", "atoms_in_the_cell": {"Mg": 11, "O": 49, "Sc": 8, "Si": 13}, "shows_crystalline_order": false, "formation_energy_ev_per_atom": -3.111, "r2scan_gap_ev": 4.488, "hse06_gap_ev": 5.589, "relaxation": {"converged": true, "steps": 6, "energy_change_ev": -0.072, "largest_force_left_ev_per_angstrom": 0.034}, "structure_from_the_learned_potential": {"cubic_cell_side_angstrom": 10.039, "positions_angstrom": {"Mg": [[4.565, 6.345, 3.103], [0.687, 6.461, 7.679], [5.069, 5.866, 8.493], [6.985, 6.498, 1.207], [1.883, 3.601, 2.728], [4.195, 1.781, 6.306], [1.67, 7.809, 4.968], [9.673, 4.585, 0.806], [1.96, 0.609, 0.625], [6.711, 4.313, 5.851], [3.106, 5.191, 5.951]], "O": [[3.38, 0.18, 7.153], [3.59, 4.527, 3.899], [1.04, 5.728, 5.732], [3.696, 7.109, 5.085], [9.247, 2.771, 1.632], [4.416, 2.988, 1.958], [1.939, 9.893, 4.293], [6.886, 6.186, 9.28], [1.704, 3.107, 9.221], [4.337, 7.416, 9.361], [6.151, 3.552, 3.995], [7.436, 4.205, 7.69], [6.196, 6.951, 4.338], [3.61, 9.546, 0.264], [8.743, 1.76, 9.356], [4.229, 9.938, 2.843], [8.228, 0.283, 6.532], [8.505, 6.8, 7.268], [1.457, 8.309, 7.018], [8.619, 8.655, 9.426], [8.378, 1.828, 4.534], [8.543, 4.97, 4.97], [1.413, 5.123, 1.485], [7.333, 0.872, 1.588], [0.415, 3.677, 4.019], [5.686, 8.105, 6.868], [2.478, 5.521, 7.999], [5.443, 5.279, 1.577], [9.483, 8.518, 4.728], [6.274, 0.207, 8.5], [9.491, 5.313, 9.079], [0.001, 3.492, 6.693], [6.261, 2.115, 6.363], [0.871, 6.946, 3.298], [1.32, 0.358, 8.856], [5.214, 5.582, 6.466], [3.057, 7.211, 1.769], [3.424, 3.349, 7.123], [6.278, 3.098, 0.053], [8.414, 5.365, 2.211], [4.107, 4.299, 9.561], [5.494, 7.95, 1.631], [9.818, 0.141, 1.186], [8.266, 8.064, 1.984], [6.385, 0.098, 4.558], [3.846, 1.976, 4.334], [0.65, 7.701, 0.801], [0.915, 0.892, 6.519], [2.143, 1.607, 2.342]], "Sc": [[8.349, 3.605, 3.323], [4.651, 9.226, 8.36], [6.929, 2.189, 8.487], [9.935, 0.334, 4.898], [0.344, 2.144, 8.091], [6.183, 9.639, 2.654], [7.677, 8.714, 7.695], [8.813, 6.922, 3.756]], "Si": [[9.303, 8.613, 0.828], [4.614, 3.286, 3.565], [7.237, 1.085, 5.48], [0.054, 4.452, 5.416], [8.708, 1.39, 0.944], [3.006, 0.737, 3.432], [4.091, 8.082, 0.79], [2.83, 4.018, 8.505], [8.074, 5.592, 8.316], [5.254, 7.062, 5.671], [1.464, 6.702, 1.836], [5.123, 3.914, 0.789], [1.779, 9.846, 7.403]]}}, "structure_relaxed_by_dft": {"cubic_cell_side_angstrom": 10.039, "positions_angstrom": {"Mg": [[4.586, 6.369, 3.102], [0.725, 6.453, 7.675], [5.117, 5.859, 8.485], [6.977, 6.518, 1.212], [1.864, 3.617, 2.716], [4.199, 1.767, 6.29], [1.651, 7.835, 4.962], [9.648, 4.592, 0.799], [1.93, 0.549, 0.632], [6.721, 4.282, 5.881], [3.124, 5.206, 5.937]], "O": [[3.381, 0.181, 7.174], [3.581, 4.544, 3.868], [1.05, 5.717, 5.731], [3.723, 7.109, 5.063], [9.248, 2.774, 1.633], [4.436, 2.978, 1.953], [1.926, 9.914, 4.264], [6.917, 6.167, 9.304], [1.728, 3.112, 9.176], [4.384, 7.39, 9.377], [6.135, 3.578, 4.019], [7.447, 4.197, 7.711], [6.239, 6.969, 4.343], [3.559, 9.486, 0.253], [8.737, 1.759, 9.363], [4.203, 9.957, 2.82], [8.205, 0.296, 6.544], [8.476, 6.802, 7.27], [1.483, 8.303, 7.018], [8.596, 8.656, 9.448], [8.369, 1.812, 4.53], [8.547, 4.962, 4.976], [1.38, 5.126, 1.481], [7.343, 0.854, 1.603], [0.411, 3.672, 4.016], [5.696, 8.088, 6.88], [2.512, 5.524, 7.969], [5.459, 5.271, 1.584], [9.491, 8.53, 4.76], [6.249, 0.194, 8.515], [9.517, 5.326, 9.066], [0.016, 3.489, 6.69], [6.26, 2.121, 6.371], [0.851, 6.953, 3.306], [1.305, 0.351, 8.853], [5.236, 5.576, 6.449], [3.038, 7.183, 1.773], [3.458, 3.355, 7.096], [6.298, 3.09, 0.063], [8.404, 5.369, 2.232], [4.13, 4.296, 9.543], [5.459, 7.933, 1.674], [9.831, 0.147, 1.19], [8.265, 8.075, 2.012], [6.355, 0.109, 4.57], [3.829, 1.999, 4.321], [0.623, 7.695, 0.806], [0.925, 0.889, 6.513], [2.136, 1.624, 2.309]], "Sc": [[8.333, 3.623, 3.317], [4.632, 9.198, 8.365], [6.933, 2.174, 8.494], [9.933, 0.359, 4.892], [0.354, 2.149, 8.084], [6.162, 9.651, 2.672], [7.677, 8.707, 7.696], [8.788, 6.952, 3.778]], "Si": [[9.289, 8.623, 0.84], [4.611, 3.308, 3.554], [7.227, 1.091, 5.479], [0.059, 4.452, 5.41], [8.705, 1.394, 0.952], [2.992, 0.766, 3.411], [4.078, 8.045, 0.79], [2.858, 4.024, 8.47], [8.093, 5.591, 8.327], [5.276, 7.057, 5.662], [1.441, 6.701, 1.84], [5.131, 3.912, 0.785], [1.777, 9.842, 7.403]]}}, "run_times": ["a learned potential's quench at 7 K/ps in LAMMPS, 4 melts to a run, 4 runs (399 to 401 atoms): 3,436 to 3,736 s each on 4 vCPUs (Intel Xeon).", "a learned potential's quench of 6 small cells in LAMMPS (81 atoms): 203 s on 4 vCPUs (AMD EPYC).", "r²SCAN relaxation, 6 runs (79 to 84 atoms): 15 to 58 s each on 16 vCPUs (AMD EPYC, Intel Xeon).", "r²SCAN single point, 6 runs (79 to 84 atoms): 6 to 9 s each on 16 vCPUs (AMD EPYC, Intel Xeon).", "HSE06 single point, 6 runs (79 to 84 atoms): 12 to 19 s each on 16 vCPUs (AMD EPYC, Intel Xeon)."]}